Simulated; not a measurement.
{"material": "Fm-3m Cs₂SnCl₆(111) on P6₃/mmc InSe(0001)", "family": "junctions of semiconductors and insulators", "design": {"substrate": "InSe", "film": "Cs2SnCl6", "fit": 1}, "method": "One abrupt interface between two stoichiometric slabs in vacuum, at 0 K, with the film strained to the substrate. Indices are on the axes of each space group's standard setting. Each crystal was relaxed beforehand in r²SCAN+rVV10 in VASP. The learned potential PET-MAD ranked its faces and endings, and with D3 chose the arrangement, and but for magnetic metals and some other magnets set the film's thinning and inner displacements and each slab's far face, which DFT holds as they are. r²SCAN+rVV10 in our DFT code (PAW, 480 eV, dipole correction) relaxed up to 6 Å on each side of the interface, and the same atoms of each slab alone, for up to three pairs of endings. The values are those of the pair with the highest work of separation less the cost of its two cuts, which is the potential's less what the bare slabs gain in DFT. Band edges are those of the unstrained bulk crystals in HSE06, plus any spin–orbit shift from r²SCAN in VASP, lined up by the atoms' potentials in each slab's middle, and followed to the interface along any field there.", "check_against_measurements": {"summary": "The valence offsets were compared with published measurements on 103 pairs, whatever face was measured, and the conduction offsets on 40, many of them derived from measured gaps. They were 0.91 and 0.93 eV off (root mean square). Half of the valence offsets were within 0.38 eV, but 19 missed by over 1 eV, and the worst by 3.9 eV. Sorted afterwards, those with a face that is said to be made neutral by a partly filled plane, or with a warning of a field, did no better than predicting no change, and those with a gap of over 6 eV were about 1.2 eV off. The work and the dipole are unchecked. About a fifth of the library was added after this comparison: most of its magnets, ordered alloys and semimetals, every crystal of over 24 atoms, and those with Pr, Nd or a noble gas.", "properties": {"valence offset": {"bar": "missed, with a mean error in a change of 0.92 eV, against a bar of 0.35 and 1.76 for predicting no change", "least_change_taken_as_resolved": "0.95 eV"}, "conduction offset": {"bar": "missed, with a mean error in a change of 0.70 eV, against a bar of 0.35 and 1.42 for predicting no change", "least_change_taken_as_resolved": "0.95 eV"}}}, "known_limit": "Our DFT code often warns that a k-mesh, which is shifted off Γ, lacks the crystal's symmetry. For 107 bulk crystals with that warning, the HSE06 gaps were within 0.1 eV of VASP's. Its effect on the slabs is untested.", "warnings": ["Nothing tests how far the two crystals would react in time, or whether this interface could be grown. Other faces, endings or oxygen contents can give very different values."], "substrate": {"formula": "InSe", "space_group": "P6_3/mmc", "lattice_lengths_A": [4.026, 4.026, 16.911], "face": "(0001)", "cells_in_the_ending": 1, "outer_planes_before_relaxing": "Se, In at 1.3 Å", "on_the_relaxed_bare_face": "each element's outermost atom lies at a depth of 0.0 Å for Se and 1.3 Å for In", "hse06_gap_eV": 1.12, "r2scan_rvv10_gap_without_spin_orbit_coupling_eV": 0.81, "spin_orbit_coupling_included": true, "bare_ionisation_energy_eV": 5.69, "bare_electron_affinity_eV": 4.57}, "film": {"formula": "Cs2SnCl6", "space_group": "Fm-3m", "lattice_lengths_A": [10.288, 10.288, 10.288], "face": "(111)", "cells_in_the_ending": 1, "outer_planes_before_relaxing": "CsCl₃, Sn at 1.5 Å, CsCl₃ at 2.9 Å", "on_the_relaxed_bare_face": "each element's outermost atom lies at a depth of 0.0 Å for Cs, 0.1 Å for Cl and 1.6 Å for Sn", "note": "The lattice lengths are the unstrained crystal's, and the bare levels the strained film's.", "hse06_gap_eV": 3.92, "r2scan_rvv10_gap_without_spin_orbit_coupling_eV": 3.06, "spin_orbit_coupling_included": true, "bare_ionisation_energy_eV": 7.52, "bare_electron_affinity_eV": 3.6}, "fit": "1 cell of Cs₂SnCl₆(111) on 3 of InSe(0001), with [1-10] along [1-100], in 42.1 Å² and 72 atoms; the film is strained by −4.2% and −4.2% in the plane and +2.1% along its normal", "values": {"valence_offset_eV": -1.94, "conduction_offset_eV": 0.85, "work_of_separation_J_per_m2": 0.2, "shortest_distance_across_A": 3.65, "interface_dipole_eV": -0.11, "alignment": "straddling (type I), with the lower conduction edge in InSe and the higher valence edge in InSe"}, "standard_errors": {}, "definitions": {"valence_offset_eV": "The film's valence edge less the substrate's.", "conduction_offset_eV": "The film's conduction edge less the substrate's.", "work_of_separation_J_per_m2": "The energy to part the interface into two relaxed slabs, with the film still strained.", "shortest_distance_across_A": "The shortest distance between an atom of the substrate and one of the film.", "interface_dipole_eV": "How far joining raises the film's levels against the substrate's, from where a common vacuum level puts them."}, "search": ["the learned potential PET-MAD, with D3's dispersion, relaxed 32 placings, and has a work of separation of 0.21 J/m² for this one", "InSe ends, before relaxing and in one cell of its face, in Se, In at 1.3 Å", "Cs₂SnCl₆ ends, before relaxing and in one cell of its face, in CsCl₃, Sn at 1.5 Å, CsCl₃ at 2.9 Å"], "other_endings": [], "bonding": "shortest distance across 3.65 Å (Cl–Se, the film's atom first); contacts within 1.17 times their covalent radii and 0.7 Å of both atoms' shortest: Cs–Se 7.1 per nm² at 4.00–4.10 Å", "structure": {"cell_A": [[0.0, 6.973, 0.0], [-6.038, -3.486, 0.0], [0.0, 0.0, 60.48]], "symbols": "Se In In Se Se In In Se Se In In Se Se In In Se Se In In Se Se In In Se Se In In Se Se In In Se Se In In Se Cs Cl Cl Cl Sn Cl Cl Cl Cs Cs Cl Cl Cl Sn Cl Cl Cl Cs Cs Cl Cl Cl Sn Cl Cl Cl Cs Cs Cl Cl Cl Sn Cl Cl Cl Cs", "substrate_atoms": 36, "positions_from_the_learned_potential_A": [[-4.02, 2.33, 6.78], [-2.01, 1.17, 8.05], [-2.01, 1.16, 10.84], [-4.03, 2.32, 12.11], [-2.01, 1.16, 15.24], [-4.03, 2.32, 16.51], [-4.03, 2.32, 19.3], [-2.01, 1.16, 20.57], [-4.03, 2.32, 23.7], [-2.01, 1.16, 24.96], [-2.01, 1.16, 27.76], [-4.02, 2.32, 29.03], [-6.03, -1.16, 6.78], [-4.02, -2.32, 8.05], [-4.03, -2.32, 10.84], [-6.04, -1.16, 12.11], [-4.03, -2.32, 15.24], [-6.04, -1.16, 16.51], [-6.04, -1.16, 19.3], [-4.03, -2.32, 20.57], [-6.04, -1.16, 23.7], [-4.03, -2.32, 24.96], [-4.03, 4.64, 27.76], [-0.01, 2.32, 29.03], [-2.01, -1.16, 6.78], [-6.03, 1.17, 8.05], [-6.04, 1.16, 10.84], [-2.01, 5.81, 12.11], [-6.04, 1.16, 15.24], [-2.01, 5.81, 16.51], [-2.01, 5.81, 19.3], [-6.04, 1.16, 20.57], [-2.01, 5.81, 23.7], [-6.04, 1.16, 24.96], [-0.0, 4.64, 27.76], [-2.02, 5.8, 29.02], [-3.99, 0.11, 53.7], [-0.96, 1.83, 53.58], [-0.96, 5.36, 53.58], [-4.01, 3.6, 53.59], [-6.0, -3.38, 52.17], [-5.01, 1.88, 50.73], [-5.01, -1.66, 50.73], [-1.94, 0.11, 50.73], [-1.97, 3.6, 50.56], [-6.0, -3.38, 47.62], [-2.97, -1.67, 47.51], [-2.97, 1.88, 47.51], [-0.0, 3.59, 47.51], [-1.98, 3.59, 46.07], [-0.99, 1.88, 44.64], [-0.99, 5.3, 44.64], [-3.95, 3.59, 44.64], [-3.99, 0.11, 44.53], [-1.98, 3.59, 41.56], [-4.98, 1.82, 41.44], [-4.98, -1.6, 41.44], [-2.02, 0.1, 41.44], [-3.99, 0.11, 40.01], [-3.0, -1.6, 38.58], [-3.0, 1.82, 38.58], [-5.97, 0.11, 38.57], [-6.0, -3.38, 38.46], [-4.0, 0.11, 35.52], [-0.96, 1.83, 35.35], [-0.98, 5.37, 35.35], [-4.03, 3.59, 35.36], [-6.01, -3.38, 33.92], [-5.03, 1.86, 32.51], [-4.99, -1.66, 32.51], [-1.95, 0.13, 32.49], [-1.98, 3.59, 32.35]], "relaxed_positions_A": [[-4.02, 2.33, 6.78], [-2.01, 1.17, 8.05], [-2.01, 1.16, 10.84], [-4.03, 2.32, 12.11], [-2.01, 1.16, 15.24], [-4.03, 2.32, 16.51], [-4.03, 2.32, 19.3], [-2.01, 1.16, 20.57], [-4.03, 2.32, 23.7], [-2.01, 1.16, 24.96], [-2.01, 1.16, 27.76], [-4.02, 2.32, 29.03], [-6.03, -1.16, 6.78], [-4.02, -2.32, 8.05], [-4.03, -2.32, 10.84], [-6.04, -1.16, 12.11], [-4.03, -2.32, 15.24], [-6.04, -1.16, 16.51], [-6.04, -1.16, 19.3], [-4.03, -2.32, 20.57], [-6.04, -1.16, 23.7], [-4.03, -2.32, 24.96], [-4.03, 4.64, 27.76], [-0.01, 2.32, 29.03], [-2.01, -1.16, 6.78], [-6.03, 1.17, 8.05], [-6.04, 1.16, 10.84], [-2.01, 5.81, 12.11], [-6.04, 1.16, 15.24], [-2.01, 5.81, 16.51], [-2.01, 5.81, 19.3], [-6.04, 1.16, 20.57], [-2.01, 5.81, 23.7], [-6.04, 1.16, 24.96], [-0.0, 4.64, 27.76], [-2.02, 5.8, 29.02], [-3.99, 0.11, 53.7], [-0.96, 1.83, 53.58], [-0.96, 5.36, 53.58], [-4.01, 3.6, 53.59], [-6.0, -3.38, 52.17], [-5.01, 1.88, 50.73], [-5.01, -1.66, 50.73], [-1.94, 0.11, 50.73], [-1.97, 3.6, 50.56], [-6.0, -3.38, 47.62], [-2.97, -1.67, 47.51], [-2.97, 1.88, 47.51], [-0.0, 3.59, 47.51], [-1.98, 3.59, 46.07], [-0.99, 1.88, 44.64], [-0.99, 5.3, 44.64], [-3.95, 3.59, 44.64], [-3.99, 0.11, 44.53], [-1.98, 3.59, 41.56], [-4.98, 1.82, 41.44], [-4.98, -1.6, 41.44], [-2.02, 0.1, 41.44], [-3.99, 0.11, 40.01], [-3.0, -1.6, 38.58], [-3.0, 1.82, 38.58], [-5.97, 0.11, 38.57], [-6.0, -3.38, 38.46], [-4.0, 0.11, 35.52], [-0.96, 1.83, 35.35], [-0.98, 5.37, 35.35], [-4.03, 3.59, 35.36], [-6.01, -3.38, 33.92], [-5.03, 1.86, 32.51], [-4.99, -1.66, 32.51], [-1.95, 0.13, 32.49], [-1.98, 3.59, 32.35]], "largest_force_eV_per_A": 0.051}, "run_times": ["structure search with the learned potential PET-MAD and D3 (72 atoms): 138 s on 16 vCPUs (AMD EPYC).", "r²SCAN+rVV10 potentials and edges of a bulk crystal in our DFT code, 2 runs (8 to 9 atoms): 6 to 8 s each on 16 vCPUs (AMD EPYC, Intel Xeon).", "HSE06 band edges of a bulk crystal in our DFT code, 2 runs (8 to 9 atoms): 10 to 14 s each on 16 vCPUs (AMD EPYC, Intel Xeon).", "r²SCAN+rVV10 relaxation of a slab in our DFT code, 3 runs (36 to 72 atoms): 39 to 117 s each on 16 vCPUs (AMD EPYC, Intel Xeon).", "r²SCAN+rVV10 single point of a slab in our DFT code, 3 runs (36 to 72 atoms): 27 to 92 s each on 16 vCPUs (AMD EPYC, Intel Xeon)."]}